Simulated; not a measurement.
{"material": "P2₁3 RuGe(100) on P2₁3 RuSi(100)", "family": "junctions of semiconductors and insulators", "design": {"substrate": "RuSi", "film": "RuGe", "fit": 1}, "method": "One abrupt interface between two stoichiometric slabs in vacuum, at 0 K, with the film strained to the substrate. Indices are on the axes of each space group's standard setting. Each crystal was relaxed beforehand in r²SCAN+rVV10 in VASP. The learned potential PET-MAD ranked its faces and endings, and with D3 chose the arrangement, and but for magnetic metals and some other magnets set the film's thinning and inner displacements and each slab's far face, which DFT holds as they are. r²SCAN+rVV10 in our DFT code (PAW, 480 eV, dipole correction) relaxed up to 6 Å on each side of the interface, and the same atoms of each slab alone, for up to three pairs of endings. The values are those of the pair with the highest work of separation less the cost of its two cuts, which is the potential's less what the bare slabs gain in DFT. Band edges are those of the unstrained bulk crystals in HSE06, plus any spin–orbit shift from r²SCAN in VASP, lined up by the atoms' potentials in each slab's middle, and followed to the interface along any field there.", "check_against_measurements": {"summary": "The valence offsets were compared with published measurements on 103 pairs, whatever face was measured, and the conduction offsets on 40, many of them derived from measured gaps. They were 0.91 and 0.93 eV off (root mean square). Half of the valence offsets were within 0.38 eV, but 19 missed by over 1 eV, and the worst by 3.9 eV. Sorted afterwards, those with a face that is said to be made neutral by a partly filled plane, or with a warning of a field, did no better than predicting no change, and those with a gap of over 6 eV were about 1.2 eV off. The work and the dipole are unchecked. About a fifth of the library was added after this comparison: most of its magnets, ordered alloys and semimetals, every crystal of over 24 atoms, and those with Pr, Nd or a noble gas.", "properties": {"valence offset": {"bar": "missed, with a mean error in a change of 0.92 eV, against a bar of 0.35 and 1.76 for predicting no change", "least_change_taken_as_resolved": "0.95 eV"}, "conduction offset": {"bar": "missed, with a mean error in a change of 0.70 eV, against a bar of 0.35 and 1.42 for predicting no change", "least_change_taken_as_resolved": "0.95 eV"}}}, "warnings": ["Nothing tests how far the two crystals would react in time, or whether this interface could be grown. Other faces, endings or oxygen contents can give very different values."], "caution": "Some of these results are doubtful; see the notes after them.", "substrate": {"formula": "RuSi", "space_group": "P2_13", "lattice_lengths_A": [4.701, 4.701, 4.701], "face": "(100)", "cells_in_the_ending": 1, "outer_planes_before_relaxing": "RuSi, RuSi at 1.1 Å, RuSi at 2.4 Å", "on_the_relaxed_bare_face": "each element's outermost atom lies at a depth of 0.0 Å for Ru and 0.0 Å for Si", "hse06_gap_eV": 0.7, "r2scan_rvv10_gap_without_spin_orbit_coupling_eV": 0.3, "spin_orbit_coupling_included": true, "bare_ionisation_energy_eV": 4.97, "bare_electron_affinity_eV": 4.27}, "film": {"formula": "RuGe", "space_group": "P2_13", "lattice_lengths_A": [4.843, 4.843, 4.843], "face": "(100)", "cells_in_the_ending": 1, "outer_planes_before_relaxing": "RuGe, RuGe at 1.1 Å, RuGe at 2.5 Å", "on_the_relaxed_bare_face": "each element's outermost atom lies at a depth of 0.0 Å for Ge and 0.1 Å for Ru", "note": "The lattice lengths are the unstrained crystal's, and the bare levels the strained film's.", "hse06_gap_eV": 0.55, "r2scan_rvv10_gap_without_spin_orbit_coupling_eV": 0.19, "spin_orbit_coupling_included": true, "bare_ionisation_energy_eV": 4.88, "bare_electron_affinity_eV": 4.33}, "fit": "1 cell of RuGe(100) on 1 of RuSi(100), with [001] along [010], in 22.1 Å² and 80 atoms; the film is strained by −2.9% and −2.9% in the plane and +4.2% along its normal", "values": {"valence_offset_eV": 0.05, "conduction_offset_eV": -0.1, "work_of_separation_J_per_m2": 4.63, "shortest_distance_across_A": 2.37, "interface_dipole_eV": -0.04, "alignment": "between types I and II, as the two valence edges are nearly level"}, "standard_errors": {}, "definitions": {"valence_offset_eV": "The film's valence edge less the substrate's.", "conduction_offset_eV": "The film's conduction edge less the substrate's.", "work_of_separation_J_per_m2": "The energy to part the interface into two relaxed slabs, with the film still strained.", "shortest_distance_across_A": "The shortest distance between an atom of the substrate and one of the film.", "interface_dipole_eV": "How far joining raises the film's levels against the substrate's, from where a common vacuum level puts them."}, "search": ["the learned potential PET-MAD, with D3's dispersion, relaxed 64 placings, and has a work of separation of 4.93 J/m² for this one", "RuSi ends, before relaxing and in one cell of its face, in RuSi, RuSi at 1.1 Å, RuSi at 2.4 Å", "RuGe ends, before relaxing and in one cell of its face, in RuGe, RuGe at 1.1 Å, RuGe at 2.5 Å", "RuGe is chiral, and the search may have laid it in either hand"], "other_endings": [], "bonding": "shortest distance across 2.37 Å (Ru–Si, the film's atom first); contacts within 1.17 times their covalent radii and 0.7 Å of both atoms' shortest: Ru–Si 13.6 per nm² at 2.37–2.80 Å, Ge–Ru 13.6 per nm² at 2.45–2.79 Å, Ru–Ru 18.1 per nm² at 2.87–2.94 Å", "structure": {"cell_A": [[4.701, 0.0, 0.0], [0.0, 4.701, 0.0], [0.0, 0.0, 60.48]], "symbols": "Ru Si Si Ru Ru Si Si Ru Ru Si Si Ru Ru Si Si Ru Ru Si Si Ru Ru Si Si Ru Ru Si Si Ru Ru Si Si Ru Ru Si Si Ru Ru Si Si Ru Ru Ge Ge Ru Ru Ge Ge Ru Ru Ge Ge Ru Ru Ge Ge Ru Ru Ge Ge Ru Ru Ge Ge Ru Ru Ge Ge Ru Ru Ge Ge Ru Ru Ge Ge Ru Ru Ge Ge Ru", "substrate_atoms": 40, "positions_from_the_learned_potential_A": [[0.49, 2.01, 6.77], [2.88, 2.8, 6.8], [0.42, 4.34, 7.5], [2.85, 0.48, 7.66], [1.84, 2.91, 8.99], [4.28, 1.94, 8.99], [1.95, 0.43, 9.87], [4.15, 4.15, 10.01], [0.55, 1.79, 11.23], [2.77, 2.77, 11.38], [0.41, 4.29, 12.2], [2.92, 0.56, 12.35], [1.79, 2.92, 13.57], [4.29, 1.94, 13.72], [1.94, 0.41, 14.55], [4.14, 4.14, 14.7], [0.56, 1.79, 15.92], [2.76, 2.76, 16.07], [0.41, 4.29, 16.9], [2.92, 0.56, 17.05], [1.79, 2.92, 18.27], [4.29, 1.94, 18.43], [1.94, 0.41, 19.25], [4.14, 4.14, 19.4], [0.56, 1.79, 20.62], [2.76, 2.76, 20.78], [0.41, 4.29, 21.6], [2.92, 0.56, 21.75], [1.79, 2.92, 22.97], [4.29, 1.94, 23.13], [1.93, 0.41, 23.95], [4.14, 4.14, 24.09], [0.56, 1.79, 25.32], [2.76, 2.77, 25.44], [0.41, 4.29, 26.3], [2.9, 0.57, 26.42], [1.79, 2.91, 27.64], [4.29, 1.93, 27.8], [1.93, 0.41, 28.62], [4.15, 4.15, 28.75], [4.22, 4.31, 53.61], [1.87, 0.36, 53.71], [4.25, 1.96, 52.94], [1.85, 2.77, 52.65], [2.91, 0.51, 51.33], [0.48, 4.26, 51.22], [2.8, 2.75, 50.36], [0.58, 1.79, 50.17], [4.12, 4.15, 48.89], [1.89, 0.41, 48.63], [4.22, 1.91, 47.89], [1.76, 2.86, 47.65], [2.95, 0.49, 46.36], [0.46, 4.22, 46.11], [2.83, 2.72, 45.36], [0.59, 1.77, 45.13], [4.1, 4.14, 43.83], [1.89, 0.41, 43.59], [4.22, 1.91, 42.84], [1.76, 2.86, 42.61], [2.95, 0.49, 41.31], [0.46, 4.22, 41.06], [2.83, 2.72, 40.32], [0.59, 1.77, 40.08], [4.1, 4.14, 38.79], [1.89, 0.41, 38.54], [4.22, 1.91, 37.8], [1.76, 2.86, 37.56], [2.95, 0.49, 36.27], [0.46, 4.22, 36.02], [2.82, 2.73, 35.26], [0.59, 1.76, 35.03], [4.11, 4.12, 33.74], [1.88, 0.37, 33.52], [4.22, 1.87, 32.74], [1.75, 2.83, 32.52], [2.92, 0.49, 31.21], [0.45, 4.24, 31.04], [2.81, 2.74, 30.22], [0.59, 1.76, 30.0]], "relaxed_positions_A": [[0.49, 2.01, 6.77], [2.88, 2.8, 6.8], [0.42, 4.34, 7.5], [2.85, 0.48, 7.66], [1.84, 2.91, 8.99], [4.28, 1.94, 8.99], [1.95, 0.43, 9.87], [4.15, 4.15, 10.01], [0.55, 1.79, 11.23], [2.77, 2.77, 11.38], [0.41, 4.29, 12.2], [2.92, 0.56, 12.35], [1.79, 2.92, 13.57], [4.29, 1.94, 13.72], [1.94, 0.41, 14.55], [4.14, 4.14, 14.7], [0.56, 1.79, 15.92], [2.76, 2.76, 16.07], [0.41, 4.29, 16.9], [2.92, 0.56, 17.05], [1.79, 2.92, 18.27], [4.29, 1.94, 18.43], [1.94, 0.41, 19.25], [4.14, 4.14, 19.4], [0.56, 1.79, 20.62], [2.76, 2.76, 20.78], [0.41, 4.29, 21.6], [2.92, 0.56, 21.75], [1.79, 2.92, 22.97], [4.29, 1.94, 23.13], [1.94, 0.41, 23.95], [4.14, 4.14, 24.1], [0.56, 1.78, 25.32], [2.76, 2.76, 25.46], [0.41, 4.29, 26.3], [2.91, 0.57, 26.44], [1.79, 2.91, 27.65], [4.3, 1.93, 27.82], [1.93, 0.41, 28.62], [4.14, 4.15, 28.77], [4.22, 4.32, 53.62], [1.87, 0.37, 53.72], [4.25, 1.97, 52.95], [1.84, 2.78, 52.67], [2.91, 0.52, 51.35], [0.48, 4.27, 51.23], [2.8, 2.76, 50.38], [0.58, 1.8, 50.18], [4.12, 4.16, 48.9], [1.89, 0.42, 48.64], [4.22, 1.92, 47.9], [1.75, 2.87, 47.66], [2.95, 0.5, 46.37], [0.46, 4.23, 46.12], [2.83, 2.73, 45.38], [0.59, 1.78, 45.14], [4.1, 4.15, 43.85], [1.89, 0.42, 43.6], [4.22, 1.92, 42.86], [1.75, 2.87, 42.62], [2.95, 0.5, 41.32], [0.46, 4.23, 41.08], [2.83, 2.73, 40.33], [0.59, 1.78, 40.1], [4.1, 4.15, 38.8], [1.89, 0.42, 38.55], [4.22, 1.92, 37.81], [1.75, 2.87, 37.57], [2.95, 0.5, 36.28], [0.46, 4.23, 36.03], [2.8, 2.73, 35.28], [0.59, 1.77, 35.05], [4.11, 4.13, 33.76], [1.89, 0.38, 33.54], [4.24, 1.89, 32.77], [1.76, 2.84, 32.54], [2.93, 0.49, 31.24], [0.45, 4.25, 31.05], [2.8, 2.73, 30.24], [0.58, 1.76, 30.02]], "largest_force_eV_per_A": 0.058}, "notes_on_the_results": {"warnings": ["Alone, the slab of RuSi has states deep in its gap, as a face that isn't fully reconstructed does. Its bare levels, the dipole and the work may therefore be far from a real surface's, and so may the line-up where the crystals hardly bond.", "Alone, the slab of RuGe has states deep in its gap, as a face that isn't fully reconstructed does. Its bare levels, the dipole and the work may therefore be far from a real surface's, and so may the line-up where the crystals hardly bond.", "The joined cell has next to no gap in r²SCAN, so the offsets depend on how the states there are filled."]}, "run_times": ["structure search with the learned potential PET-MAD and D3 (80 atoms): 145 s on 16 vCPUs (AMD EPYC).", "r²SCAN+rVV10 potentials and edges of a bulk crystal in our DFT code, 2 runs (8 atoms): 6 to 8 s each on 16 vCPUs (AMD EPYC).", "HSE06 band edges of a bulk crystal in our DFT code, 2 runs (8 atoms): 9 to 30 s each on 16 vCPUs (AMD EPYC, Intel Xeon).", "r²SCAN+rVV10 relaxation of a slab in our DFT code, 3 runs (40 to 80 atoms): 77 to 179 s each on 16 vCPUs (AMD EPYC, Intel Xeon).", "r²SCAN+rVV10 single point of a slab in our DFT code, 3 runs (40 to 80 atoms): 28 to 154 s each on 16 vCPUs (AMD EPYC)."]}